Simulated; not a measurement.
{"formula": "Ca4Sb3", "space_group": "Pbam", "property": "Bader charges", "method": {"name": "r²SCAN+rVV10, with Bader's analysis of the density", "program": "our DFT code", "known_error": "In our tests on over 100 crystals, our DFT code's and VASP's mean charges of an element differed by 0.01 e in the median, and by about 0.3 e at most, in perchlorates, where our DFT code's match a calculation with all the electrons."}, "notes": ["Sites are numbered by element in the order of the structure's list, and are given only where an element's atoms differ by 0.05 e or more.", "A Bader charge is not an oxidation state: in a salt it's usually smaller, and in an alloy it also counts how the atoms share the space.", "Our own script averages the atoms' charges, and gives any maximum of the density on a bond between two like atoms of a non-metal or metalloid to those atoms.", "The values leave out spin–orbit coupling."], "caution": "The crystal's structure or ground state is in some doubt; see the notes after the results.", "structure": {"cell": {"a": 12.188, "b": 12.602, "c": 11.091}, "sites": [["Ca", "4e", 0, 0, 0.1895], ["Ca", "4g", 0.1006, 0.2925, 0], ["Ca", "4g", 0.2245, 0.5772, 0], ["Ca", "4h", 0.1306, 0.1483, 0.5], ["Ca", "8i", 0.0875, 0.7367, 0.2656], ["Ca", "8i", 0.1813, 0.4381, 0.3253], ["Sb", "4f", 0, 0.5, 0.1304], ["Sb", "4g", 0.1374, 0.8548, 0], ["Sb", "4h", 0.0396, 0.6082, 0.5], ["Sb", "4h", 0.1308, 0.8879, 0.5], ["Sb", "8i", 0.1677, 0.1762, 0.2332]], "relaxed_in": "r²SCAN+rVV10", "starting_structure": "a guess, made by putting other elements into another crystal's structure, and relaxing or resizing it with learned potentials"}, "values": {"mean_charges_e": {"Ca": 1.39, "Sb": -1.85}, "charges_of_unlike_sites_e": {"Sb1": -1.51, "Sb2": -2.04, "Sb3": -1.44, "Sb4": -1.96, "Sb5": -2.08}, "mean_basin_volumes_Å3": {"Ca": 15.6, "Sb": 50.1}}, "ground_state": {"method": "r²SCAN+rVV10", "program": "our DFT code", "energy_above_hull_meV_per_atom": 0, "magnetic_order": "none"}, "notes_on_the_results": {"notes": ["The remaining notes are on the crystal's structure and ground state.", "In r²SCAN+rVV10, a gap as narrow as this crystal's is often half the real one, or less."]}, "run_times": {"this_property": ["Our DFT code, r²SCAN+rVV10 single point with Bader charges (56 atoms, 36 k-points): 83 s on 16 vCPUs (Intel Xeon)."]}}